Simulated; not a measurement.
{"material": "Pm-3m Ni₃Ge(100) on Cmc2₁ Gd₃GaO₆(110)", "family": "metals on semiconductors and insulators", "design": {"substrate": "Gd3GaO6", "film": "Ni3Ge", "fit": 1}, "method": "One abrupt interface between two stoichiometric slabs in vacuum, at 0 K, with the film strained to the substrate. Indices are on the axes of each space group's standard setting. Each crystal was relaxed beforehand in r²SCAN+rVV10 in VASP. The learned potential PET-MAD ranked its faces and endings, and with D3 chose the arrangement, and but for magnetic metals and some other magnets set the film's thinning and inner displacements and each slab's far face, which DFT holds as they are. r²SCAN+rVV10 in our DFT code (PAW, 480 eV, dipole correction) relaxed up to 6 Å on each side of the interface, and the same atoms of each slab alone, for up to three pairs of endings. The values are those of the pair with the highest work of separation less the cost of its two cuts, which is the potential's less what the bare slabs gain in DFT. Band edges are those of the unstrained bulk crystals in HSE06, plus any spin–orbit shift from r²SCAN in VASP, lined up by the atoms' potentials in each slab's middle, and followed to the interface along any field there.", "check_against_measurements": {"summary": "The barriers were compared with published measurements on 249 pairs, whatever face was measured and with a pair's two barriers related by its measured gap, and were 0.45 eV off for electrons and 0.53 for holes (root mean square), with the largest misses on wide gaps. Their differences between two substrates under one metal beat predicting none, though for electrons only narrowly without the gaps of over 5 eV, but those between two metals on one substrate didn't: they were 0.44 eV off against 0.38, though 70% of those measured at 0.2 eV or more had the right sign. The works were compared with those of 62 pairs, mostly from liquid drops on ceramics or glass and then raised by 28% (the median by which the solid metals' calculated surface energies exceed their liquids' measured surface tensions), and were 0.76 J/m² too high on average, most of all on nitrides, SiC and diamond, and their differences were worse than predicting none (1.04 against 0.54 J/m²). The dipole is unchecked. Where two metals' barriers were calculated to differ by 0.65 eV or more, the measured difference was typically a third of that, so a ranking of metals is the calculation's, and may not hold in real contacts. The 25 electron barriers that were calculated at 0.6 eV or less, with 1.5 eV or more for holes, were 0.5 eV too low on average. About a fifth of the library was added after this comparison: most of its magnets, ordered alloys and semimetals, every crystal of over 24 atoms, and those with Pr, Nd or a noble gas. Eleven electron barriers with those metals, seven of them Cr's, were then 0.77 eV off, or 0.43 without Cr on BN, which was 2.2 eV too low. Three more were stopped unfinished.", "properties": {"electron barrier": {"bar": "missed, with an error in a change of substrate of 0.63 eV, against a bar of 0.40 and 1.31 for predicting no change", "least_change_taken_as_resolved": "0.65 eV"}, "hole barrier": {"bar": "missed, with an error in a change of substrate of 0.80 eV, against a bar of 0.40 and 1.71 for predicting no change", "least_change_taken_as_resolved": "0.8 eV"}}, "failed": {"a barrier's change between two metals on one substrate": "an error of 0.44 eV, against a bar of 0.40 and 0.38 for predicting no change", "work of separation": "an error in a change of 1.04 J/m², against a bar of 0.45 and 0.54 for predicting no change"}}, "known_limit": "Against measurements of liquid metals on crystals with a gap, this method's works of separation did worse than predicting no change. They are those of ideal, clean faces, and can be many times the measured ones, above all on diamond, SiC and nitrides. Where our DFT code holds a lanthanide's 4f shell in the core, it uses pslibrary's PAW files with an added f projector. That projector was set by agreement with VASP, so a repeat in VASP isn't wholly independent.", "warnings": ["The 4f electrons of Gd are held in the core, as for a trivalent atom, by pslibrary's PAW files with an added f projector that was set by agreement with VASP.", "Nothing tests how far the two crystals would react in time, or whether this interface could be grown. Other faces, endings or oxygen contents can give very different values."], "substrate": {"formula": "Gd3GaO6", "space_group": "Cmc2_1", "lattice_lengths_A": [8.907, 11.164, 5.448], "face": "(110)", "cells_in_the_ending": 1, "outer_planes_before_relaxing": "O, GdO at 0.4 Å, GaO at 1.2 Å, GdO at 1.9 Å", "on_the_relaxed_bare_face": "each element's outermost atom lies at a depth of 0.0 Å for O, 0.2 Å for Gd and 0.7 Å for Ga", "hse06_gap_eV": 5.33, "r2scan_rvv10_gap_without_spin_orbit_coupling_eV": 4.24, "spin_orbit_coupling_included": true, "bare_ionisation_energy_eV": 6.17, "bare_electron_affinity_eV": 0.85}, "film": {"formula": "Ni3Ge", "space_group": "Pm-3m", "lattice_lengths_A": [3.523, 3.523, 3.523], "face": "(100)", "cells_in_the_ending": 1, "outer_planes_before_relaxing": "Ni₂, NiGe at 1.8 Å", "on_the_relaxed_bare_face": "each element's outermost atom lies at a depth of 0.0 Å for Ni and 1.6 Å for Ge", "note": "The lattice lengths are the unstrained crystal's, and the bare levels the strained film's.", "bare_work_function_eV": 5.01}, "fit": "6 cells of Ni₃Ge(100) on 2 of Gd₃GaO₆(110), with [010] along [1-10], in 77.8 Å² and 216 atoms; the film is strained by +3.1% and +1.3% in the plane and −2.1% along its normal", "values": {"electron_barrier_eV": 2.03, "hole_barrier_eV": 3.29, "work_of_separation_J_per_m2": 1.44, "shortest_distance_across_A": 1.96, "interface_dipole_eV": 2.13}, "standard_errors": {}, "definitions": {"electron_barrier_eV": "The substrate's conduction edge less the Fermi level.", "hole_barrier_eV": "The Fermi level less the substrate's valence edge.", "work_of_separation_J_per_m2": "The energy to part the interface into two relaxed slabs, with the film still strained.", "shortest_distance_across_A": "The shortest distance between an atom of the substrate and one of the film.", "interface_dipole_eV": "How far joining raises the film's levels against the substrate's, from where a common vacuum level puts them."}, "search": ["the learned potential PET-MAD, with D3's dispersion, relaxed 32 placings of 2 pairs of endings, and has a work of separation of 1.57 J/m² for this one", "Gd₃GaO₆ ends, before relaxing and in one cell of its face, in O, GdO at 0.4 Å, GaO at 1.2 Å, GdO at 1.9 Å", "Ni₃Ge ends, before relaxing and in one cell of its face, in Ni₂, NiGe at 1.8 Å", "the potential has no spin, and was given Y in place of Gd"], "other_endings": ["in the same DFT with Ni₃Ge ending in NiGe, Ni₂ at 1.8 Å, which ranks 0.38 J/m² behind: electron barrier 2.08 eV, hole barrier 3.24 eV, dipole +1.45 eV and work of separation 1.06 J/m², with a bare work function of 4.38 eV for Ni₃Ge and Ni–O nearest across (its joined cell's furthest atom, of O, moved 0.40 Å)"], "bonding": "shortest distance across 1.96 Å (Ni–O, the film's atom first); contacts within 1.17 times their covalent radii and 0.7 Å of both atoms' shortest: Ni–O 7.7 per nm² at 1.96–2.09 Å, Ni–Ga 1.3 per nm² at 2.47 Å, Ni–Gd 7.7 per nm² at 2.55–3.72 Å", "structure": {"cell_A": [[0.0, 7.141, 0.0], [-10.897, 0.0, 0.0], [0.0, 0.0, 48.0]], "symbols": "O Gd O Ga O Gd O O Gd O O Gd O O Gd O Ga O Gd O O Gd O Ga O Gd O O Gd O O Gd O O Gd O Ga O Gd O O Gd O Ga O Gd O O Gd O O Gd O O Gd O Ga O Gd O O Gd O Ga O Gd O O Gd O O Gd O O Gd O Ga O Gd O O Gd O Ga O Gd O O Gd O O Gd O O Gd O Ga O Gd O O Gd O Ga O Gd O O Gd O O Gd O O Gd O Ga O Gd O Ni Ge Ni Ni Ni Ge Ni Ni Ni Ge Ni Ni Ni Ge Ni Ni Ni Ge Ni Ni Ni Ge Ni Ni Ni Ge Ni Ni Ni Ge Ni Ni Ni Ge Ni Ni Ni Ge Ni Ni Ni Ge Ni Ni Ni Ge Ni Ni Ni Ge Ni Ni Ni Ge Ni Ni Ni Ge Ni Ni Ni Ge Ni Ni Ni Ge Ni Ni Ni Ge Ni Ni Ni Ge Ni Ni Ni Ge Ni Ni Ni Ge Ni Ni Ni Ge Ni Ni Ni Ge Ni Ni Ni Ge Ni Ni", "substrate_atoms": 120, "positions_from_the_learned_potential_A": [[-4.27, 6.86, 7.31], [-4.99, 4.82, 7.58], [-4.14, 2.86, 7.56], [-4.96, 1.28, 8.04], [-1.3, 1.4, 8.36], [-2.5, 6.75, 8.93], [-1.24, 4.8, 8.83], [-3.89, 5.0, 9.39], [-2.68, 3.04, 9.46], [-3.98, 1.11, 9.71], [-1.29, 6.88, 10.81], [-10.89, 4.86, 10.99], [-1.23, 2.96, 11.2], [-3.96, 3.22, 11.48], [-5.19, 1.37, 11.59], [-4.14, 6.47, 12.2], [-2.31, 6.65, 12.34], [-1.35, 5.17, 12.95], [-2.48, 3.18, 13.07], [-1.56, 0.85, 13.41], [-4.28, 1.53, 13.95], [-5.2, 6.34, 14.29], [-4.08, 4.36, 14.41], [-5.04, 2.87, 15.02], [-1.41, 3.08, 15.19], [-2.48, 1.04, 15.76], [-1.24, 6.31, 15.94], [-3.96, 6.58, 16.16], [-2.73, 4.66, 16.45], [-4.08, 2.61, 16.61], [-1.35, 1.36, 17.72], [-0.01, 6.45, 17.88], [-1.24, 4.53, 18.17], [-3.96, 4.8, 18.39], [-5.2, 2.93, 18.57], [-4.13, 0.89, 19.14], [-2.31, 1.1, 19.3], [-1.35, 6.75, 19.91], [-2.48, 4.77, 20.04], [-1.56, 2.44, 20.38], [-4.28, 3.12, 20.91], [-5.2, 0.79, 21.25], [-4.08, 5.94, 21.38], [-5.05, 4.46, 21.94], [-1.42, 4.64, 22.14], [-2.48, 2.62, 22.73], [-1.23, 0.76, 22.87], [-3.96, 1.02, 23.11], [-2.74, 6.25, 23.31], [-4.05, 4.21, 23.49], [-1.3, 2.86, 24.69], [-0.0, 0.88, 24.8], [-1.21, 6.11, 24.94], [-3.97, 6.34, 25.33], [-5.18, 4.42, 25.39], [-4.07, 2.48, 25.87], [-2.3, 2.59, 26.3], [-1.25, 1.09, 26.77], [-2.4, 6.32, 26.78], [-1.58, 4.22, 27.11], [-9.72, 6.86, 7.31], [-10.44, 4.82, 7.58], [-9.59, 2.86, 7.56], [-10.41, 1.28, 8.04], [-6.75, 1.4, 8.36], [-7.95, 6.75, 8.93], [-6.68, 4.8, 8.83], [-9.34, 5.0, 9.39], [-8.13, 3.04, 9.46], [-9.43, 1.11, 9.71], [-6.74, 6.88, 10.81], [-5.44, 4.86, 10.99], [-6.68, 2.96, 11.2], [-9.41, 3.22, 11.48], [-10.64, 1.37, 11.59], [-9.59, 6.47, 12.2], [-7.76, 6.65, 12.34], [-6.8, 5.17, 12.95], [-7.93, 3.18, 13.07], [-7.0, 0.85, 13.41], [-9.73, 1.53, 13.95], [-10.65, 6.34, 14.29], [-9.52, 4.36, 14.41], [-10.48, 2.87, 15.02], [-6.85, 3.08, 15.19], [-7.93, 1.04, 15.76], [-6.69, 6.31, 15.94], [-9.41, 6.58, 16.16], [-8.18, 4.66, 16.45], [-9.52, 2.61, 16.61], [-6.8, 1.36, 17.72], [-5.46, 6.45, 17.88], [-6.69, 4.53, 18.17], [-9.41, 4.8, 18.39], [-10.65, 2.93, 18.57], [-9.58, 0.89, 19.14], [-7.76, 1.1, 19.3], [-6.8, 6.75, 19.91], [-7.93, 4.77, 20.04], [-7.0, 2.44, 20.38], [-9.73, 3.12, 20.91], [-10.65, 0.79, 21.25], [-9.52, 5.94, 21.38], [-10.49, 4.45, 21.95], [-6.87, 4.64, 22.13], [-7.92, 2.62, 22.71], [-6.68, 0.78, 22.87], [-9.41, 1.05, 23.12], [-8.17, 6.27, 23.3], [-9.51, 4.17, 23.53], [-6.8, 2.89, 24.7], [-5.42, 0.91, 24.82], [-6.63, 6.07, 24.91], [-9.41, 6.36, 25.28], [-10.72, 4.46, 25.39], [-9.54, 2.8, 26.38], [-7.71, 2.74, 26.35], [-6.95, 1.12, 26.83], [-7.83, 6.29, 26.68], [-6.81, 4.21, 27.16], [-5.93, 4.85, 40.69], [-7.74, 3.07, 40.69], [-5.93, 3.07, 39.03], [-7.75, 4.85, 39.02], [-5.93, 4.86, 37.31], [-7.75, 3.07, 37.28], [-5.93, 3.07, 35.59], [-7.75, 4.86, 35.59], [-5.93, 4.86, 33.87], [-7.75, 3.07, 33.87], [-5.95, 3.08, 32.18], [-7.77, 4.84, 32.13], [-5.96, 4.83, 30.48], [-7.77, 2.99, 30.4], [-5.87, 3.14, 28.7], [-7.79, 4.72, 28.84], [-2.3, 4.85, 40.69], [-4.11, 3.07, 40.69], [-2.29, 3.07, 39.03], [-4.11, 4.85, 39.02], [-2.3, 4.86, 37.31], [-4.11, 3.07, 37.28], [-2.3, 3.07, 35.59], [-4.11, 4.86, 35.59], [-2.3, 4.86, 33.87], [-4.11, 3.07, 33.87], [-2.28, 3.07, 32.26], [-4.11, 4.85, 32.16], [-2.24, 4.71, 30.56], [-4.13, 3.08, 30.39], [-2.31, 3.17, 28.7], [-4.09, 4.95, 28.94], [-9.56, 4.85, 40.69], [-0.48, 3.07, 40.69], [-9.56, 3.07, 39.03], [-0.48, 4.85, 39.02], [-9.56, 4.86, 37.31], [-0.48, 3.07, 37.28], [-9.56, 3.07, 35.59], [-0.48, 4.86, 35.59], [-9.56, 4.86, 33.87], [-0.48, 3.07, 33.87], [-9.57, 3.05, 32.17], [-0.46, 4.85, 32.17], [-9.6, 4.71, 30.38], [-0.42, 3.03, 30.3], [-9.64, 2.99, 28.4], [-0.47, 4.87, 28.67], [-5.93, 1.28, 40.69], [-7.74, 6.64, 40.69], [-5.93, 6.64, 39.03], [-7.75, 1.28, 39.02], [-5.93, 1.29, 37.31], [-7.75, 6.64, 37.28], [-5.93, 6.64, 35.59], [-7.75, 1.28, 35.59], [-5.93, 1.28, 33.87], [-7.75, 6.64, 33.87], [-5.98, 6.65, 32.16], [-7.77, 1.27, 32.13], [-5.93, 1.38, 30.42], [-7.75, 6.62, 30.36], [-5.85, 6.65, 28.87], [-7.71, 1.26, 28.68], [-2.3, 1.28, 40.69], [-4.11, 6.64, 40.69], [-2.29, 6.64, 39.03], [-4.11, 1.28, 39.02], [-2.3, 1.29, 37.31], [-4.11, 6.64, 37.28], [-2.3, 6.64, 35.59], [-4.11, 1.28, 35.59], [-2.3, 1.28, 33.87], [-4.11, 6.64, 33.87], [-2.29, 6.66, 32.09], [-4.11, 1.32, 32.17], [-2.27, 1.53, 30.47], [-4.23, 6.69, 30.57], [-2.35, 6.66, 29.31], [-4.05, 1.26, 28.83], [-9.56, 1.28, 40.69], [-0.48, 6.64, 40.69], [-9.56, 6.64, 39.03], [-0.48, 1.28, 39.02], [-9.56, 1.29, 37.31], [-0.48, 6.64, 37.28], [-9.56, 6.64, 35.59], [-0.48, 1.28, 35.59], [-9.56, 1.28, 33.87], [-0.48, 6.64, 33.87], [-9.53, 6.63, 32.1], [-0.46, 1.28, 32.14], [-9.59, 1.35, 30.32], [-0.39, 6.61, 30.46], [-9.57, 6.57, 28.84], [-0.56, 1.15, 28.6]], "relaxed_positions_A": [[-4.27, 6.86, 7.31], [-4.99, 4.82, 7.58], [-4.14, 2.86, 7.56], [-4.96, 1.28, 8.04], [-1.3, 1.4, 8.36], [-2.5, 6.75, 8.93], [-1.24, 4.8, 8.83], [-3.89, 5.0, 9.39], [-2.68, 3.04, 9.46], [-3.98, 1.11, 9.71], [-1.29, 6.88, 10.81], [-10.89, 4.86, 10.99], [-1.23, 2.96, 11.2], [-3.96, 3.22, 11.48], [-5.19, 1.37, 11.59], [-4.14, 6.47, 12.2], [-2.31, 6.65, 12.34], [-1.35, 5.17, 12.95], [-2.48, 3.18, 13.07], [-1.56, 0.85, 13.41], [-4.28, 1.53, 13.95], [-5.2, 6.34, 14.29], [-4.08, 4.36, 14.41], [-5.04, 2.87, 15.02], [-1.41, 3.08, 15.19], [-2.48, 1.04, 15.76], [-1.24, 6.31, 15.94], [-3.96, 6.58, 16.16], [-2.73, 4.66, 16.45], [-4.08, 2.61, 16.61], [-1.35, 1.36, 17.72], [-0.01, 6.45, 17.88], [-1.24, 4.53, 18.17], [-3.96, 4.8, 18.39], [-5.2, 2.93, 18.57], [-4.13, 0.89, 19.14], [-2.31, 1.1, 19.3], [-1.35, 6.75, 19.91], [-2.48, 4.77, 20.04], [-1.56, 2.44, 20.38], [-4.28, 3.12, 20.91], [-5.2, 0.79, 21.25], [-4.08, 5.94, 21.38], [-5.03, 4.46, 21.97], [-1.4, 4.66, 22.16], [-2.48, 2.63, 22.77], [-1.22, 0.78, 22.92], [-3.96, 1.01, 23.12], [-2.72, 6.25, 23.39], [-4.07, 4.21, 23.54], [-1.32, 2.92, 24.74], [0.04, 0.93, 24.88], [-1.19, 6.16, 25.06], [-3.95, 6.34, 25.37], [-5.17, 4.42, 25.52], [-4.03, 2.46, 25.9], [-2.29, 2.63, 26.36], [-1.24, 1.16, 26.88], [-2.42, 6.39, 26.9], [-1.59, 4.24, 27.23], [-9.72, 6.86, 7.31], [-10.44, 4.82, 7.58], [-9.59, 2.86, 7.56], [-10.41, 1.28, 8.04], [-6.75, 1.4, 8.36], [-7.95, 6.75, 8.93], [-6.68, 4.8, 8.83], [-9.34, 5.0, 9.39], [-8.13, 3.04, 9.46], [-9.43, 1.11, 9.71], [-6.74, 6.88, 10.81], [-5.44, 4.86, 10.99], [-6.68, 2.96, 11.2], [-9.41, 3.22, 11.48], [-10.64, 1.37, 11.59], [-9.59, 6.47, 12.2], [-7.76, 6.65, 12.34], [-6.8, 5.17, 12.95], [-7.93, 3.18, 13.07], [-7.0, 0.85, 13.41], [-9.73, 1.53, 13.95], [-10.65, 6.34, 14.29], [-9.52, 4.36, 14.41], [-10.48, 2.87, 15.02], [-6.85, 3.08, 15.19], [-7.93, 1.04, 15.76], [-6.69, 6.31, 15.94], [-9.41, 6.58, 16.16], [-8.18, 4.66, 16.45], [-9.52, 2.61, 16.61], [-6.8, 1.36, 17.72], [-5.46, 6.45, 17.88], [-6.69, 4.53, 18.17], [-9.41, 4.8, 18.39], [-10.65, 2.93, 18.57], [-9.58, 0.89, 19.14], [-7.76, 1.1, 19.3], [-6.8, 6.75, 19.91], [-7.93, 4.77, 20.04], [-7.0, 2.44, 20.38], [-9.73, 3.12, 20.91], [-10.65, 0.79, 21.25], [-9.52, 5.94, 21.38], [-10.48, 4.45, 21.98], [-6.85, 4.66, 22.14], [-7.91, 2.63, 22.73], [-6.68, 0.78, 22.91], [-9.4, 1.03, 23.13], [-8.16, 6.25, 23.36], [-9.53, 4.18, 23.57], [-6.81, 2.92, 24.73], [-5.42, 0.91, 24.87], [-6.61, 6.09, 25.01], [-9.38, 6.36, 25.33], [-10.69, 4.48, 25.52], [-9.56, 2.66, 26.33], [-7.74, 2.73, 26.35], [-6.92, 1.18, 26.94], [-7.82, 6.32, 26.82], [-6.87, 4.16, 27.23], [-5.95, 4.84, 40.8], [-7.76, 3.05, 40.79], [-5.95, 3.06, 39.13], [-7.77, 4.84, 39.13], [-5.95, 4.84, 37.41], [-7.77, 3.05, 37.39], [-5.95, 3.06, 35.69], [-7.77, 4.84, 35.69], [-5.95, 4.84, 33.97], [-7.77, 3.06, 33.97], [-5.96, 3.06, 32.28], [-7.8, 4.83, 32.23], [-6.02, 4.78, 30.55], [-7.81, 2.98, 30.52], [-5.89, 3.11, 28.75], [-7.87, 4.67, 28.9], [-2.32, 4.84, 40.8], [-4.13, 3.05, 40.79], [-2.31, 3.06, 39.13], [-4.13, 4.84, 39.13], [-2.32, 4.84, 37.41], [-4.13, 3.05, 37.39], [-2.32, 3.06, 35.69], [-4.13, 4.84, 35.69], [-2.32, 4.84, 33.97], [-4.13, 3.06, 33.97], [-2.31, 3.06, 32.36], [-4.14, 4.84, 32.22], [-2.21, 4.68, 30.63], [-4.16, 3.07, 30.48], [-2.34, 3.15, 28.77], [-4.11, 4.95, 29.04], [-9.58, 4.84, 40.8], [-0.5, 3.05, 40.79], [-9.58, 3.06, 39.13], [-0.5, 4.84, 39.13], [-9.58, 4.84, 37.41], [-0.5, 3.05, 37.39], [-9.58, 3.06, 35.69], [-0.5, 4.84, 35.69], [-9.58, 4.84, 33.97], [-0.5, 3.06, 33.97], [-9.59, 3.03, 32.28], [-0.47, 4.83, 32.27], [-9.62, 4.7, 30.5], [-0.42, 3.01, 30.38], [-9.67, 2.98, 28.54], [-0.45, 4.87, 28.74], [-5.95, 1.27, 40.8], [-7.76, 6.62, 40.79], [-5.95, 6.63, 39.13], [-7.77, 1.27, 39.13], [-5.95, 1.27, 37.41], [-7.77, 6.62, 37.39], [-5.95, 6.63, 35.69], [-7.77, 1.27, 35.69], [-5.95, 1.27, 33.97], [-7.77, 6.63, 33.97], [-6.01, 6.63, 32.23], [-7.79, 1.25, 32.23], [-5.97, 1.38, 30.53], [-7.78, 6.6, 30.45], [-5.88, 6.64, 29.0], [-7.75, 1.27, 28.78], [-2.32, 1.27, 40.8], [-4.13, 6.62, 40.79], [-2.31, 6.63, 39.13], [-4.13, 1.27, 39.13], [-2.32, 1.27, 37.41], [-4.13, 6.62, 37.39], [-2.32, 6.63, 35.69], [-4.13, 1.27, 35.69], [-2.32, 1.27, 33.97], [-4.13, 6.63, 33.97], [-2.3, 6.65, 32.17], [-4.13, 1.3, 32.27], [-2.26, 1.54, 30.56], [-4.26, 6.69, 30.67], [-2.37, 6.66, 29.44], [-4.08, 1.25, 28.95], [-9.58, 1.27, 40.8], [-0.5, 6.62, 40.79], [-9.58, 6.63, 39.13], [-0.5, 1.27, 39.13], [-9.58, 1.27, 37.41], [-0.5, 6.62, 37.39], [-9.58, 6.63, 35.69], [-0.5, 1.27, 35.69], [-9.58, 1.27, 33.97], [-0.5, 6.63, 33.97], [-9.55, 6.61, 32.2], [-0.48, 1.27, 32.24], [-9.6, 1.32, 30.46], [-0.4, 6.61, 30.56], [-9.59, 6.57, 28.95], [-0.52, 1.14, 28.7]], "largest_force_eV_per_A": 0.021}, "run_times": ["structure search with the learned potential PET-MAD and D3 (216 atoms): 655 s on 16 vCPUs (AMD EPYC).", "r²SCAN+rVV10 potentials and edges of a bulk crystal in our DFT code (20 atoms): 8 s on 16 vCPUs (AMD EPYC).", "HSE06 band edges of a bulk crystal in our DFT code (20 atoms): 67 s on 60 vCPUs (AMD EPYC).", "r²SCAN+rVV10 relaxation of a slab in our DFT code, 5 runs (120 to 216 atoms): 524 to 8,348 s each on 16 vCPUs (AMD EPYC).", "r²SCAN+rVV10 single point of a slab in our DFT code, 2 runs (216 atoms): 6,080 to 9,123 s each on 60 vCPUs (Intel Xeon).", "r²SCAN+rVV10 single point of a slab in our DFT code (120 atoms): 823 s on 16 vCPUs (AMD EPYC).", "r²SCAN+rVV10 relaxation of a slab in our DFT code, 2 runs (96 atoms): 47 to 59 s each on 16 vCPUs (AMD EPYC, Intel Xeon).", "r²SCAN+rVV10 single point of a slab in our DFT code, 2 runs (96 atoms): 145 to 150 s each on 16 vCPUs (AMD EPYC)."]}